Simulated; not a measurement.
{"series": "The structure and bands of amorphous In–W oxides", "what_changes": "W's share of the cations, with the O that keeps every cation fully oxidised, and the cells' size and rate of cooling where the members' names differ in them. Size alone can do as much as a cation, since In-rich cells of 60 metal atoms quenched 2 to 3% denser than those of 72. Films of In, Ga and Zn alone, but for In₂O₃ in its smaller cells, were quenched by another version of the learned potential", "about": "These values are gathered from the members' own records, and the series may have further members that aren't given here. A pair of members is compared in the methods that have both. The methods disagree on it if two put it in opposite orders, each by more than any stated margin, and it's otherwise too close to tell if one is within that margin. Signs are counted likewise. A percentage is null where the mean size is within the margin. Agreement between methods doesn't show that they're right.", "quantities": [{"quantity": "gap, in eV", "methods_and_checks": ["Plane-wave PAW calculations in the DFT code, on periodic amorphous cells of 52 to 72 metal atoms, which a learned potential quenched and r²SCAN relaxed. The other methods are single points there, and the nuclei are at rest. DD-PBE0 has 1/ε∞ of exact exchange, and HISS is a double range-separated hybrid. DD-RSH-CAM has Thomas and Fermi's range here, counting any filled outer d shells, which isn't fitted to ε(q) as the published method's is. Each value is from six cells, which the methods share, so they can agree on a difference that is only the cells' scatter. Cells that began to crystallise, or that formed an O–O or metal–metal bond, were dropped, and r²SCAN aged the rest by keeping the lower forms that passing defects set off. Real films are sputtered or grown, and not quenched. The gap is from the highest filled level to the lowest empty one. The former is a localised tail state, so it isn't a Tauc gap. Before any ageing, eight cells of InGaZnO₄ that were three times as large had mean gaps at Γ 11 ± 4% narrower in r²SCAN and 7 ± 2% in HSE06 than eight of 168 atoms (with standard errors). So the gap isn't converged in size, probably since a larger cell holds a deeper tail state. Measured amorphous oxides with Sn, Si or Mg were compared with the nearest of our films, or with a mean of two. Films with W, Al, Hf or any other added cation weren't checked, nor were any masses, edges or permittivities. Four densities, of In–Si and In–Sn oxides, were 7.2% off in r²SCAN (root mean square), and their changes by 60% of the measured ones, which misses our bars of 5 and 50%. In–Si's three were 5 to 9% too high and In–Sn's 4% too low, but they were measured in different ways. With no bar set, ours were 16 and 21% denser than an ALD Sn–Zn oxide and SnO₂ from solution. The peaks of nine In–O, Sn–O and Zn–O bond lengths were 0.8% off (root mean square), within our bar of 2%. Against six measured gaps of oxides with Sn or Mg, HSE06's were 17 to 45% too narrow (31% on average), which misses our bar of 15%, r²SCAN's 63% and TASK's 36%, while DD-RSH-CAM's were on average 18% too wide. HISS's and DD-PBE0's were 12 and 15% off, either way (root mean squares). No method gave the changes from film to film better than guessing none, though the papers' ways of reading a gap differ by about as much as their films do. A measured gap is an extrapolated onset, which leaves out the tail states that set these."], "members": [{"member": "In₂O₃, in cells of 150 atoms, cooled at 30 K/ps", "note": "r²SCAN's standard error over 6 cells is 0.04. The two DD hybrids take 1/ε∞ = 0.238. Its cells' Bragg strength, a measure of order that is about 1 in a crystal, and lower in a glass's larger cells, is 0.27.", "r²SCAN": 0.93, "TASK": 1.8, "HSE06": 1.87, "HISS": 2.8, "DD-PBE0": 2.44, "DD-RSH-CAM": 3.13}, {"member": "In:W = 14:1, in cells of 156 atoms, cooled at 30 K/ps", "note": "r²SCAN's standard error over 6 cells is 0.03. The two DD hybrids take 1/ε∞ = 0.24. Its cells' Bragg strength, a measure of order that is about 1 in a crystal, and lower in a glass's larger cells, is 0.22.", "r²SCAN": 1.24, "TASK": 2.12, "HSE06": 2.2, "HISS": 3.14, "DD-PBE0": 2.8, "DD-RSH-CAM": 3.52}, {"member": "In:W = 5:1, in cells of 165 atoms, cooled at 30 K/ps", "note": "r²SCAN's standard error over 6 cells is 0.04. The two DD hybrids take 1/ε∞ = 0.258. Its cells' Bragg strength, a measure of order that is about 1 in a crystal, and lower in a glass's larger cells, is 0.19.", "r²SCAN": 1.81, "TASK": 2.76, "HSE06": 2.8, "HISS": 3.72, "DD-PBE0": 3.59, "DD-RSH-CAM": 4.32}], "agreement": {"margin": 0.1, "all methods": {"on_each_member's_sign": {"agree": 3, "disagree": 0}, "on_each_pair's_order": {"agree": 3, "disagree": 0}}, "TASK against r²SCAN": {"on_each_member's_sign": {"agree": 3, "disagree": 0}, "on_each_pair's_order": {"agree": 3, "disagree": 0}, "mean_difference": 0.9, "mean_absolute_difference_as_percent_of_the_mean_size": 67.8, "mean_absolute_difference_in_changes_between_members_as_percent_of_their_mean_size": 9.1}, "HSE06 against r²SCAN": {"on_each_member's_sign": {"agree": 3, "disagree": 0}, "on_each_pair's_order": {"agree": 3, "disagree": 0}, "mean_difference": 0.963, "mean_absolute_difference_as_percent_of_the_mean_size": 72.6, "mean_absolute_difference_in_changes_between_members_as_percent_of_their_mean_size": 5.7}, "HISS against r²SCAN": {"on_each_member's_sign": {"agree": 3, "disagree": 0}, "on_each_pair's_order": {"agree": 3, "disagree": 0}, "mean_difference": 1.89, "mean_absolute_difference_as_percent_of_the_mean_size": 142.7, "mean_absolute_difference_in_changes_between_members_as_percent_of_their_mean_size": 4.5}, "DD-PBE0 against r²SCAN": {"on_each_member's_sign": {"agree": 3, "disagree": 0}, "on_each_pair's_order": {"agree": 3, "disagree": 0}, "mean_difference": 1.62, "mean_absolute_difference_as_percent_of_the_mean_size": 121.9, "mean_absolute_difference_in_changes_between_members_as_percent_of_their_mean_size": 30.7}, "DD-RSH-CAM against r²SCAN": {"on_each_member's_sign": {"agree": 3, "disagree": 0}, "on_each_pair's_order": {"agree": 3, "disagree": 0}, "mean_difference": 2.33, "mean_absolute_difference_as_percent_of_the_mean_size": 175.6, "mean_absolute_difference_in_changes_between_members_as_percent_of_their_mean_size": 35.2}}}, {"quantity": "valence edge against a reference at the O atoms, in eV", "methods_and_checks": ["Plane-wave PAW calculations in the DFT code, on periodic amorphous cells of 52 to 72 metal atoms, which a learned potential quenched and r²SCAN relaxed. The other methods are single points there, and the nuclei are at rest. DD-PBE0 has 1/ε∞ of exact exchange, and HISS is a double range-separated hybrid. DD-RSH-CAM has Thomas and Fermi's range here, counting any filled outer d shells, which isn't fitted to ε(q) as the published method's is. Each value is from six cells, which the methods share, so they can agree on a difference that is only the cells' scatter. Cells that began to crystallise, or that formed an O–O or metal–metal bond, were dropped, and r²SCAN aged the rest by keeping the lower forms that passing defects set off. Real films are sputtered or grown, and not quenched. An edge's zero is the electrostatic potential within 0.5 Å of the O nuclei, less the free atom's, as a mean. It depends on the PAW datasets, so only changes between films in one method mean anything. Those aren't band offsets, since the zero moves with O's neighbours, as a core level does. Before any ageing, eight cells of InGaZnO₄ that were three times as large had mean gaps at Γ 11 ± 4% narrower in r²SCAN and 7 ± 2% in HSE06 than eight of 168 atoms (with standard errors). So the gap isn't converged in size, probably since a larger cell holds a deeper tail state."], "members": [{"member": "In₂O₃, in cells of 150 atoms, cooled at 30 K/ps", "note": "r²SCAN's standard error over 6 cells is 0.04. The two DD hybrids take 1/ε∞ = 0.238.", "r²SCAN": -10.43, "TASK": -10.97, "HSE06": -11.13, "HISS": -12.18, "DD-PBE0": -11.46, "DD-RSH-CAM": -12.19}, {"member": "In:W = 14:1, in cells of 156 atoms, cooled at 30 K/ps", "note": "r²SCAN's standard error over 6 cells is 0.02. The two DD hybrids take 1/ε∞ = 0.24.", "r²SCAN": -10.31, "TASK": -10.83, "HSE06": -11.03, "HISS": -12.07, "DD-PBE0": -11.37, "DD-RSH-CAM": -12.1}, {"member": "In:W = 5:1, in cells of 165 atoms, cooled at 30 K/ps", "note": "r²SCAN's standard error over 6 cells is 0.02. The two DD hybrids take 1/ε∞ = 0.258.", "r²SCAN": -10.25, "TASK": -10.77, "HSE06": -10.97, "HISS": -12.0, "DD-PBE0": -11.44, "DD-RSH-CAM": -12.16}], "agreement": {"margin": 0.09, "all methods": {"on_each_member's_sign": {"agree": 3, "disagree": 0}, "on_each_pair's_order": {"agree": 0, "disagree": 0, "too_close_to_tell": 3}}, "TASK against r²SCAN": {"on_each_member's_sign": {"agree": 3, "disagree": 0}, "on_each_pair's_order": {"agree": 2, "disagree": 0, "too_close_to_tell": 1}, "mean_difference": -0.527, "mean_absolute_difference_as_percent_of_the_mean_size": 5.1, "mean_absolute_difference_in_changes_between_members_as_percent_of_their_mean_size": 11.1}, "HSE06 against r²SCAN": {"on_each_member's_sign": {"agree": 3, "disagree": 0}, "on_each_pair's_order": {"agree": 2, "disagree": 0, "too_close_to_tell": 1}, "mean_difference": -0.713, "mean_absolute_difference_as_percent_of_the_mean_size": 6.9, "mean_absolute_difference_in_changes_between_members_as_percent_of_their_mean_size": 11.1}, "HISS against r²SCAN": {"on_each_member's_sign": {"agree": 3, "disagree": 0}, "on_each_pair's_order": {"agree": 2, "disagree": 0, "too_close_to_tell": 1}, "mean_difference": -1.75, "mean_absolute_difference_as_percent_of_the_mean_size": 17.0, "mean_absolute_difference_in_changes_between_members_as_percent_of_their_mean_size": 5.6}, "DD-PBE0 against r²SCAN": {"on_each_member's_sign": {"agree": 3, "disagree": 0}, "on_each_pair's_order": {"agree": 0, "disagree": 0, "too_close_to_tell": 3}, "mean_difference": -1.09, "mean_absolute_difference_as_percent_of_the_mean_size": 10.6, "mean_absolute_difference_in_changes_between_members_as_percent_of_their_mean_size": 88.9}, "DD-RSH-CAM against r²SCAN": {"on_each_member's_sign": {"agree": 3, "disagree": 0}, "on_each_pair's_order": {"agree": 0, "disagree": 0, "too_close_to_tell": 3}, "mean_difference": -1.82, "mean_absolute_difference_as_percent_of_the_mean_size": 17.6, "mean_absolute_difference_in_changes_between_members_as_percent_of_their_mean_size": 83.3}}}, {"quantity": "conduction edge against a reference at the O atoms, in eV", "methods_and_checks": ["Plane-wave PAW calculations in the DFT code, on periodic amorphous cells of 52 to 72 metal atoms, which a learned potential quenched and r²SCAN relaxed. The other methods are single points there, and the nuclei are at rest. DD-PBE0 has 1/ε∞ of exact exchange, and HISS is a double range-separated hybrid. DD-RSH-CAM has Thomas and Fermi's range here, counting any filled outer d shells, which isn't fitted to ε(q) as the published method's is. Each value is from six cells, which the methods share, so they can agree on a difference that is only the cells' scatter. Cells that began to crystallise, or that formed an O–O or metal–metal bond, were dropped, and r²SCAN aged the rest by keeping the lower forms that passing defects set off. Real films are sputtered or grown, and not quenched. An edge's zero is the electrostatic potential within 0.5 Å of the O nuclei, less the free atom's, as a mean. It depends on the PAW datasets, so only changes between films in one method mean anything. Those aren't band offsets, since the zero moves with O's neighbours, as a core level does."], "members": [{"member": "In₂O₃, in cells of 150 atoms, cooled at 30 K/ps", "note": "r²SCAN's standard error over 6 cells is 0.008. The two DD hybrids take 1/ε∞ = 0.238.", "r²SCAN": -9.5, "TASK": -9.16, "HSE06": -9.27, "HISS": -9.38, "DD-PBE0": -9.02, "DD-RSH-CAM": -9.05}, {"member": "In:W = 14:1, in cells of 156 atoms, cooled at 30 K/ps", "note": "r²SCAN's standard error over 6 cells is 0.01. The two DD hybrids take 1/ε∞ = 0.24.", "r²SCAN": -9.07, "TASK": -8.71, "HSE06": -8.83, "HISS": -8.93, "DD-PBE0": -8.57, "DD-RSH-CAM": -8.58}, {"member": "In:W = 5:1, in cells of 165 atoms, cooled at 30 K/ps", "note": "r²SCAN's standard error over 6 cells is 0.03. The two DD hybrids take 1/ε∞ = 0.258.", "r²SCAN": -8.44, "TASK": -8.01, "HSE06": -8.17, "HISS": -8.28, "DD-PBE0": -7.85, "DD-RSH-CAM": -7.84}], "agreement": {"margin": 0.03, "all methods": {"on_each_member's_sign": {"agree": 3, "disagree": 0}, "on_each_pair's_order": {"agree": 3, "disagree": 0}}, "TASK against r²SCAN": {"on_each_member's_sign": {"agree": 3, "disagree": 0}, "on_each_pair's_order": {"agree": 3, "disagree": 0}, "mean_difference": 0.377, "mean_absolute_difference_as_percent_of_the_mean_size": 4.2, "mean_absolute_difference_in_changes_between_members_as_percent_of_their_mean_size": 8.5}, "HSE06 against r²SCAN": {"on_each_member's_sign": {"agree": 3, "disagree": 0}, "on_each_pair's_order": {"agree": 3, "disagree": 0}, "mean_difference": 0.247, "mean_absolute_difference_as_percent_of_the_mean_size": 2.7, "mean_absolute_difference_in_changes_between_members_as_percent_of_their_mean_size": 3.8}, "HISS against r²SCAN": {"on_each_member's_sign": {"agree": 3, "disagree": 0}, "on_each_pair's_order": {"agree": 3, "disagree": 0}, "mean_difference": 0.14, "mean_absolute_difference_as_percent_of_the_mean_size": 1.6, "mean_absolute_difference_in_changes_between_members_as_percent_of_their_mean_size": 3.8}, "DD-PBE0 against r²SCAN": {"on_each_member's_sign": {"agree": 3, "disagree": 0}, "on_each_pair's_order": {"agree": 3, "disagree": 0}, "mean_difference": 0.523, "mean_absolute_difference_as_percent_of_the_mean_size": 5.8, "mean_absolute_difference_in_changes_between_members_as_percent_of_their_mean_size": 10.4}, "DD-RSH-CAM against r²SCAN": {"on_each_member's_sign": {"agree": 3, "disagree": 0}, "on_each_pair's_order": {"agree": 3, "disagree": 0}, "mean_difference": 0.513, "mean_absolute_difference_as_percent_of_the_mean_size": 5.7, "mean_absolute_difference_in_changes_between_members_as_percent_of_their_mean_size": 14.2}}}, {"quantity": "electron's effective mass, in m₀", "methods_and_checks": ["Plane-wave PAW calculations in the DFT code, on periodic amorphous cells of 52 to 72 metal atoms, which a learned potential quenched and r²SCAN relaxed. The other methods are single points there, and the nuclei are at rest. Each value is from six cells, which the methods share, so they can agree on a difference that is only the cells' scatter. Cells that began to crystallise, or that formed an O–O or metal–metal bond, were dropped, and r²SCAN aged the rest by keeping the lower forms that passing defects set off. Real films are sputtered or grown, and not quenched. The mass is the mean of three at the conduction band's minimum, with no carriers."], "members": [{"member": "In₂O₃, in cells of 150 atoms, cooled at 30 K/ps", "note": "r²SCAN's standard error over 6 cells is 0.002.", "r²SCAN": 0.179, "TASK": 0.226, "HSE06": 0.202}, {"member": "In:W = 14:1, in cells of 156 atoms, cooled at 30 K/ps", "note": "r²SCAN's standard error over 6 cells is 0.003.", "r²SCAN": 0.228, "TASK": 0.277, "HSE06": 0.245}, {"member": "In:W = 5:1, in cells of 165 atoms, cooled at 30 K/ps", "note": "r²SCAN's standard error over 6 cells is 0.003.", "r²SCAN": 0.343, "TASK": 0.419, "HSE06": 0.353}], "agreement": {"margin": 0.004, "all methods": {"on_each_member's_sign": {"agree": 3, "disagree": 0}, "on_each_pair's_order": {"agree": 3, "disagree": 0}}, "TASK against r²SCAN": {"on_each_member's_sign": {"agree": 3, "disagree": 0}, "on_each_pair's_order": {"agree": 3, "disagree": 0}, "mean_difference": 0.0573, "mean_absolute_difference_as_percent_of_the_mean_size": 22.9, "mean_absolute_difference_in_changes_between_members_as_percent_of_their_mean_size": 17.7}, "HSE06 against r²SCAN": {"on_each_member's_sign": {"agree": 3, "disagree": 0}, "on_each_pair's_order": {"agree": 3, "disagree": 0}, "mean_difference": 0.0167, "mean_absolute_difference_as_percent_of_the_mean_size": 6.7, "mean_absolute_difference_in_changes_between_members_as_percent_of_their_mean_size": 7.9}}}, {"quantity": "optical permittivity ε∞", "methods_and_checks": ["Plane-wave PAW calculations in the DFT code, on periodic amorphous cells of 52 to 72 metal atoms, which a learned potential quenched and r²SCAN relaxed. The other methods are single points there, and the nuclei are at rest. Each value is from six cells, which the methods share, so they can agree on a difference that is only the cells' scatter. Cells that began to crystallise, or that formed an O–O or metal–metal bond, were dropped, and r²SCAN aged the rest by keeping the lower forms that passing defects set off. Real films are sputtered or grown, and not quenched. DD-PBE0's share of exact exchange is here 1.11 over r²SCAN's ε∞ of the cell. Its field is here at one k-point, in place of a 2×2×2 mesh, which lowered its ε∞ by 1% in a cell of InGaZnO₄."], "members": [{"member": "In₂O₃, in cells of 150 atoms, cooled at 30 K/ps", "note": "r²SCAN's standard error over 6 cells is 0.02.", "r²SCAN": 4.65, "DD-PBE0": 4.2}, {"member": "In:W = 14:1, in cells of 156 atoms, cooled at 30 K/ps", "note": "r²SCAN's standard error over 6 cells is 0.03.", "r²SCAN": 4.6, "DD-PBE0": 4.17}, {"member": "In:W = 5:1, in cells of 165 atoms, cooled at 30 K/ps", "note": "r²SCAN's standard error over 6 cells is 0.02.", "r²SCAN": 4.26, "DD-PBE0": 3.88}], "agreement": {"margin": 0.05, "DD-PBE0 against r²SCAN": {"on_each_member's_sign": {"agree": 3, "disagree": 0}, "on_each_pair's_order": {"agree": 2, "disagree": 0, "too_close_to_tell": 1}, "mean_difference": -0.42, "mean_absolute_difference_as_percent_of_the_mean_size": 9.3, "mean_absolute_difference_in_changes_between_members_as_percent_of_their_mean_size": 17.9}}}, {"quantity": "ions' part of the static permittivity", "methods_and_checks": ["Plane-wave PAW calculations in the DFT code, on periodic amorphous cells of 52 to 72 metal atoms, which a learned potential quenched and r²SCAN relaxed. The other methods are single points there, and the nuclei are at rest. Each value is from six cells, which the methods share, so they can agree on a difference that is only the cells' scatter. Cells that began to crystallise, or that formed an O–O or metal–metal bond, were dropped, and r²SCAN aged the rest by keeping the lower forms that passing defects set off. Real films are sputtered or grown, and not quenched. The ions' part is harmonic and at fixed strain, and one soft mode can raise it greatly, so a film's is its cells' median."], "members": [{"member": "In₂O₃, in cells of 150 atoms, cooled at 30 K/ps", "note": "r²SCAN's standard error over 6 cells is 0.5.", "r²SCAN": 12.4}, {"member": "In:W = 14:1, in cells of 156 atoms, cooled at 30 K/ps", "note": "r²SCAN's standard error over 6 cells is 0.3.", "r²SCAN": 14.1}, {"member": "In:W = 5:1, in cells of 165 atoms, cooled at 30 K/ps", "note": "r²SCAN's standard error over 6 cells is 0.3.", "r²SCAN": 11.2}]}, {"quantity": "density, in g/cm³", "methods_and_checks": ["Plane-wave PAW calculations in the DFT code, on periodic amorphous cells of 52 to 72 metal atoms, which a learned potential quenched and r²SCAN relaxed. The other methods are single points there, and the nuclei are at rest. Each value is from six cells, which the methods share, so they can agree on a difference that is only the cells' scatter. Cells that began to crystallise, or that formed an O–O or metal–metal bond, were dropped, and r²SCAN aged the rest by keeping the lower forms that passing defects set off. Real films are sputtered or grown, and not quenched. Measured amorphous oxides with Sn, Si or Mg were compared with the nearest of our films, or with a mean of two. Films with W, Al, Hf or any other added cation weren't checked, nor were any masses, edges or permittivities. Four densities, of In–Si and In–Sn oxides, were 7.2% off in r²SCAN (root mean square), and their changes by 60% of the measured ones, which misses our bars of 5 and 50%. In–Si's three were 5 to 9% too high and In–Sn's 4% too low, but they were measured in different ways. With no bar set, ours were 16 and 21% denser than an ALD Sn–Zn oxide and SnO₂ from solution."], "members": [{"member": "In₂O₃, in cells of 150 atoms, cooled at 30 K/ps", "note": "r²SCAN's standard error over 6 cells is 0.03. Its cells' Bragg strength, a measure of order that is about 1 in a crystal, and lower in a glass's larger cells, is 0.27.", "r²SCAN": 7.01}, {"member": "In:W = 14:1, in cells of 156 atoms, cooled at 30 K/ps", "note": "r²SCAN's standard error over 6 cells is 0.04. Its cells' Bragg strength, a measure of order that is about 1 in a crystal, and lower in a glass's larger cells, is 0.22.", "r²SCAN": 7.04}, {"member": "In:W = 5:1, in cells of 165 atoms, cooled at 30 K/ps", "note": "r²SCAN's standard error over 6 cells is 0.04. Its cells' Bragg strength, a measure of order that is about 1 in a crystal, and lower in a glass's larger cells, is 0.19.", "r²SCAN": 6.73}]}, {"quantity": "mean In–O bond, in Å", "methods_and_checks": ["Plane-wave PAW calculations in the DFT code, on periodic amorphous cells of 52 to 72 metal atoms, which a learned potential quenched and r²SCAN relaxed. The other methods are single points there, and the nuclei are at rest. Each value is from six cells, which the methods share, so they can agree on a difference that is only the cells' scatter. Cells that began to crystallise, or that formed an O–O or metal–metal bond, were dropped, and r²SCAN aged the rest by keeping the lower forms that passing defects set off. Real films are sputtered or grown, and not quenched. A metal atom is bonded to each O within 2.65 Å for In, 2.4 Å for Ga, 2.35 Å for Al, 2.7 Å for Sc, 2.95 Å for Y, 3.2 Å for La, 2.15 Å for Si, 2.35 Å for Ge, 2.6 Å for Sn, 2.55 Å for Ti, 2.8 Å for Zr, 2.75 Å for Hf, 2.55 Å for Sb, 2.65 Å for Nb, 2.6 Å for Ta, 2.55 Å for W, 2.65 Å for Mg and 2.5 Å for Zn."], "members": [{"member": "In₂O₃, in cells of 150 atoms, cooled at 30 K/ps", "note": "r²SCAN's standard error over 6 cells is 0.002.", "r²SCAN": 2.19}, {"member": "In:W = 14:1, in cells of 156 atoms, cooled at 30 K/ps", "note": "r²SCAN's standard error over 6 cells is 0.002.", "r²SCAN": 2.193}, {"member": "In:W = 5:1, in cells of 165 atoms, cooled at 30 K/ps", "note": "r²SCAN's standard error over 6 cells is 0.002.", "r²SCAN": 2.179}]}, {"quantity": "mean number of bonds of In", "methods_and_checks": ["Plane-wave PAW calculations in the DFT code, on periodic amorphous cells of 52 to 72 metal atoms, which a learned potential quenched and r²SCAN relaxed. The other methods are single points there, and the nuclei are at rest. Each value is from six cells, which the methods share, so they can agree on a difference that is only the cells' scatter. Cells that began to crystallise, or that formed an O–O or metal–metal bond, were dropped, and r²SCAN aged the rest by keeping the lower forms that passing defects set off. Real films are sputtered or grown, and not quenched. A metal atom is bonded to each O within 2.65 Å for In, 2.4 Å for Ga, 2.35 Å for Al, 2.7 Å for Sc, 2.95 Å for Y, 3.2 Å for La, 2.15 Å for Si, 2.35 Å for Ge, 2.6 Å for Sn, 2.55 Å for Ti, 2.8 Å for Zr, 2.75 Å for Hf, 2.55 Å for Sb, 2.65 Å for Nb, 2.6 Å for Ta, 2.55 Å for W, 2.65 Å for Mg and 2.5 Å for Zn."], "members": [{"member": "In₂O₃, in cells of 150 atoms, cooled at 30 K/ps", "note": "r²SCAN's standard error over 6 cells is 0.02.", "r²SCAN": 5.65}, {"member": "In:W = 14:1, in cells of 156 atoms, cooled at 30 K/ps", "note": "r²SCAN's standard error over 6 cells is 0.04.", "r²SCAN": 5.66}, {"member": "In:W = 5:1, in cells of 165 atoms, cooled at 30 K/ps", "note": "r²SCAN's standard error over 6 cells is 0.02.", "r²SCAN": 5.53}]}, {"quantity": "mean number of bonds of O", "methods_and_checks": ["Plane-wave PAW calculations in the DFT code, on periodic amorphous cells of 52 to 72 metal atoms, which a learned potential quenched and r²SCAN relaxed. The other methods are single points there, and the nuclei are at rest. Each value is from six cells, which the methods share, so they can agree on a difference that is only the cells' scatter. Cells that began to crystallise, or that formed an O–O or metal–metal bond, were dropped, and r²SCAN aged the rest by keeping the lower forms that passing defects set off. Real films are sputtered or grown, and not quenched. A metal atom is bonded to each O within 2.65 Å for In, 2.4 Å for Ga, 2.35 Å for Al, 2.7 Å for Sc, 2.95 Å for Y, 3.2 Å for La, 2.15 Å for Si, 2.35 Å for Ge, 2.6 Å for Sn, 2.55 Å for Ti, 2.8 Å for Zr, 2.75 Å for Hf, 2.55 Å for Sb, 2.65 Å for Nb, 2.6 Å for Ta, 2.55 Å for W, 2.65 Å for Mg and 2.5 Å for Zn."], "members": [{"member": "In₂O₃, in cells of 150 atoms, cooled at 30 K/ps", "note": "r²SCAN's standard error over 6 cells is 0.01.", "r²SCAN": 3.77}, {"member": "In:W = 14:1, in cells of 156 atoms, cooled at 30 K/ps", "note": "r²SCAN's standard error over 6 cells is 0.02.", "r²SCAN": 3.55}, {"member": "In:W = 5:1, in cells of 165 atoms, cooled at 30 K/ps", "note": "r²SCAN's standard error over 6 cells is 0.008.", "r²SCAN": 3.15}]}, {"quantity": "mean W–O bond, in Å", "methods_and_checks": ["Plane-wave PAW calculations in the DFT code, on periodic amorphous cells of 52 to 72 metal atoms, which a learned potential quenched and r²SCAN relaxed. The other methods are single points there, and the nuclei are at rest. Each value is from six cells, which the methods share, so they can agree on a difference that is only the cells' scatter. Cells that began to crystallise, or that formed an O–O or metal–metal bond, were dropped, and r²SCAN aged the rest by keeping the lower forms that passing defects set off. Real films are sputtered or grown, and not quenched. A metal atom is bonded to each O within 2.65 Å for In, 2.4 Å for Ga, 2.35 Å for Al, 2.7 Å for Sc, 2.95 Å for Y, 3.2 Å for La, 2.15 Å for Si, 2.35 Å for Ge, 2.6 Å for Sn, 2.55 Å for Ti, 2.8 Å for Zr, 2.75 Å for Hf, 2.55 Å for Sb, 2.65 Å for Nb, 2.6 Å for Ta, 2.55 Å for W, 2.65 Å for Mg and 2.5 Å for Zn."], "members": [{"member": "In:W = 14:1, in cells of 156 atoms, cooled at 30 K/ps", "note": "r²SCAN's standard error over 6 cells is 0.01.", "r²SCAN": 1.941}, {"member": "In:W = 5:1, in cells of 165 atoms, cooled at 30 K/ps", "note": "r²SCAN's standard error over 6 cells is 0.004.", "r²SCAN": 1.914}]}, {"quantity": "mean number of bonds of W", "methods_and_checks": ["Plane-wave PAW calculations in the DFT code, on periodic amorphous cells of 52 to 72 metal atoms, which a learned potential quenched and r²SCAN relaxed. The other methods are single points there, and the nuclei are at rest. Each value is from six cells, which the methods share, so they can agree on a difference that is only the cells' scatter. Cells that began to crystallise, or that formed an O–O or metal–metal bond, were dropped, and r²SCAN aged the rest by keeping the lower forms that passing defects set off. Real films are sputtered or grown, and not quenched. A metal atom is bonded to each O within 2.65 Å for In, 2.4 Å for Ga, 2.35 Å for Al, 2.7 Å for Sc, 2.95 Å for Y, 3.2 Å for La, 2.15 Å for Si, 2.35 Å for Ge, 2.6 Å for Sn, 2.55 Å for Ti, 2.8 Å for Zr, 2.75 Å for Hf, 2.55 Å for Sb, 2.65 Å for Nb, 2.6 Å for Ta, 2.55 Å for W, 2.65 Å for Mg and 2.5 Å for Zn."], "members": [{"member": "In:W = 14:1, in cells of 156 atoms, cooled at 30 K/ps", "note": "r²SCAN's standard error over 6 cells is 0.1.", "r²SCAN": 5.88}, {"member": "In:W = 5:1, in cells of 165 atoms, cooled at 30 K/ps", "note": "r²SCAN's standard error over 6 cells is 0.05.", "r²SCAN": 5.42}]}]}